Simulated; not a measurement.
{"material": "Cmce P(010) on C2/c LuNbO₄(110)", "family": "junctions of semiconductors and insulators", "design": {"substrate": "LuNbO4", "film": "P", "fit": 1}, "method": "One abrupt interface between two stoichiometric slabs in vacuum, at 0 K, with the film strained to the substrate. Indices are on the axes of each space group's standard setting. Each crystal was relaxed beforehand in r²SCAN+rVV10 in VASP. The learned potential PET-MAD ranked its faces and endings, and with D3 chose the arrangement, and but for magnetic metals and some other magnets set the film's thinning and inner displacements and each slab's far face, which DFT holds as they are. r²SCAN+rVV10 in our DFT code (PAW, 480 eV, dipole correction) relaxed up to 6 Å on each side of the interface, and the same atoms of each slab alone, for up to three pairs of endings. The values are those of the pair with the highest work of separation less the cost of its two cuts, which is the potential's less what the bare slabs gain in DFT. Band edges are those of the unstrained bulk crystals in HSE06, plus any spin–orbit shift from r²SCAN in VASP, lined up by the atoms' potentials in each slab's middle, and followed to the interface along any field there.", "check_against_measurements": {"summary": "The valence offsets were compared with published measurements on 103 pairs, whatever face was measured, and the conduction offsets on 40, many of them derived from measured gaps. They were 0.91 and 0.93 eV off (root mean square). Half of the valence offsets were within 0.38 eV, but 19 missed by over 1 eV, and the worst by 3.9 eV. Sorted afterwards, those with a face that is said to be made neutral by a partly filled plane, or with a warning of a field, did no better than predicting no change, and those with a gap of over 6 eV were about 1.2 eV off. The work and the dipole are unchecked. About a fifth of the library was added after this comparison: most of its magnets, ordered alloys and semimetals, every crystal of over 24 atoms, and those with Pr, Nd or a noble gas.", "properties": {"valence offset": {"bar": "missed, with a mean error in a change of 0.92 eV, against a bar of 0.35 and 1.76 for predicting no change", "least_change_taken_as_resolved": "0.95 eV"}, "conduction offset": {"bar": "missed, with a mean error in a change of 0.70 eV, against a bar of 0.35 and 1.42 for predicting no change", "least_change_taken_as_resolved": "0.95 eV"}}}, "known_limit": "Where our DFT code holds a lanthanide's 4f shell in the core, it uses pslibrary's PAW files with an added f projector. That projector was set by agreement with VASP, so a repeat in VASP isn't wholly independent. Our DFT code often warns that a k-mesh, which is shifted off Γ, lacks the crystal's symmetry. For 107 bulk crystals with that warning, the HSE06 gaps were within 0.1 eV of VASP's. Its effect on the slabs is untested.", "warnings": ["The 4f electrons of Lu are held in the core, as for a trivalent atom, by pslibrary's PAW files with an added f projector that was set by agreement with VASP.", "Nothing tests how far the two crystals would react in time, or whether this interface could be grown. Other faces, endings or oxygen contents can give very different values."], "caution": "Some of these results are doubtful; see the notes after them.", "substrate": {"formula": "LuNbO4", "space_group": "C2/c", "lattice_lengths_A": [6.954, 10.71, 5.019], "face": "(110)", "cells_in_the_ending": 1, "outer_planes_before_relaxing": "LuO, O₂ at 0.6 Å, Nb at 1.3 Å, O at 1.6 Å", "on_the_relaxed_bare_face": "each element's outermost atom lies at a depth of 0.0 Å for O, 0.5 Å for Lu and 1.3 Å for Nb", "hse06_gap_eV": 5.2, "r2scan_rvv10_gap_without_spin_orbit_coupling_eV": 4.1, "spin_orbit_coupling_included": true, "bare_ionisation_energy_eV": 6.51, "bare_electron_affinity_eV": 1.31}, "film": {"formula": "P", "space_group": "Cmce", "lattice_lengths_A": [3.287, 10.659, 4.484], "face": "(010)", "cells_in_the_ending": 1, "outer_planes_before_relaxing": "P₂, P₂ at 2.1 Å", "note": "The lattice lengths are the unstrained crystal's, and the bare levels the strained film's.", "hse06_gap_eV": 0.39, "r2scan_rvv10_gap_without_spin_orbit_coupling_eV": 0.01, "spin_orbit_coupling_included": false, "bare_ionisation_energy_eV": 4.68, "bare_electron_affinity_eV": 4.29}, "fit": "6 cells of P(010) on 3 of LuNbO₄(110), with [100] along [1-12], in 89.5 Å² and 264 atoms; the film is strained by +2.5% and −1.3% in the plane and +0.4% along its normal", "values": {"valence_offset_eV": 1.86, "conduction_offset_eV": -2.95, "work_of_separation_J_per_m2": 0.52, "shortest_distance_across_A": 2.74, "interface_dipole_eV": 0.03, "alignment": "straddling (type I), with the lower conduction edge in P and the higher valence edge in P"}, "standard_errors": {}, "definitions": {"valence_offset_eV": "The film's valence edge less the substrate's.", "conduction_offset_eV": "The film's conduction edge less the substrate's.", "work_of_separation_J_per_m2": "The energy to part the interface into two relaxed slabs, with the film still strained.", "shortest_distance_across_A": "The shortest distance between an atom of the substrate and one of the film.", "interface_dipole_eV": "How far joining raises the film's levels against the substrate's, from where a common vacuum level puts them."}, "search": ["the learned potential PET-MAD, with D3's dispersion, relaxed 32 placings, and has a work of separation of 0.61 J/m² for this one", "LuNbO₄ ends, before relaxing and in one cell of its face, in LuO, O₂ at 0.6 Å, Nb at 1.3 Å, O at 1.6 Å", "P ends, before relaxing and in one cell of its face, in P₂, P₂ at 2.1 Å"], "other_endings": [], "bonding": "shortest distance across 2.74 Å (P–O, the film's atom first); contacts within 1.17 times their covalent radii and 0.7 Å of both atoms' shortest: P–Lu 5.6 per nm² at 3.10–3.33 Å", "structure": {"cell_A": [[2.682, 5.942, 0.0], [-12.374, 5.942, 0.0], [0.0, 0.0, 57.6]], "symbols": "O Lu O O Nb O O Nb O O Lu O O Lu O O Nb O O Nb O O Lu O O Lu O O Nb O O Nb O O Lu O O Lu O O Nb O O Nb O O Lu O O Lu O O Nb O O Nb O O Lu O O Lu O O Nb O O Nb O O Lu O O Lu O O Nb O O Nb O O Lu O O Lu O O Nb O O Nb O O Lu O O Lu O O Nb O O Nb O O Lu O O Lu O O Nb O O Nb O O Lu O O Lu O O Nb O O Nb O O Lu O O Lu O O Nb O O Nb O O Lu O P P P P P P P P P P P P P P P P P P P P P P P P P P P P P P P P P P P P P P P P P P P P P P P P P P P P P P P P P P P P P P P P P P P P P P P P P P P P P P P P P P P P P P P P P P P P P P P P P P P P P P P P P P P P P P P P P P P P P P P P", "substrate_atoms": 144, "positions_from_the_learned_potential_A": [[-3.5, 5.85, 6.95], [-7.23, 10.16, 7.48], [-6.37, 8.13, 7.56], [-3.79, 8.66, 7.88], [-7.58, 6.8, 8.21], [-11.25, 5.49, 8.57], [-8.86, 4.27, 9.24], [-4.97, 8.75, 9.37], [-3.69, 6.93, 9.81], [-6.16, 7.55, 10.26], [-10.26, 5.48, 10.65], [-6.51, 3.54, 10.64], [-6.47, 9.85, 11.85], [-7.72, 7.94, 11.83], [-11.79, 5.83, 12.26], [-4.26, 6.45, 12.56], [-7.92, 4.52, 13.07], [-4.02, 9.09, 13.37], [-6.62, 8.02, 13.78], [-5.41, 6.64, 14.09], [-9.06, 4.71, 14.59], [-8.89, 11.27, 14.89], [-7.92, 9.17, 15.3], [-4.2, 7.26, 15.35], [-6.79, 7.61, 16.44], [-8.09, 5.7, 16.49], [-7.12, 3.6, 16.91], [-6.94, 10.16, 17.2], [-5.58, 8.23, 17.71], [-4.37, 6.86, 18.01], [-11.98, 5.78, 18.43], [-8.09, 10.35, 18.73], [-6.73, 8.42, 19.23], [-4.22, 9.04, 19.53], [-3.26, 6.94, 19.97], [-9.54, 5.03, 19.95], [-7.15, 5.37, 21.14], [-5.76, 9.41, 21.16], [-4.79, 7.33, 21.58], [-7.29, 7.92, 21.92], [-6.01, 6.09, 22.43], [-7.14, 10.6, 22.57], [-4.79, 9.39, 23.23], [-3.47, 8.02, 23.48], [-7.25, 6.19, 23.86], [-4.68, 6.72, 24.21], [-8.78, 4.72, 24.41], [-7.49, 8.95, 24.7], [-8.52, 5.85, 6.95], [0.13, 4.22, 7.48], [0.98, 2.19, 7.56], [-8.81, 8.66, 7.88], [-0.23, 0.86, 8.21], [-1.22, 5.49, 8.57], [1.18, 4.27, 9.24], [-9.99, 8.75, 9.37], [-8.71, 6.93, 9.81], [-11.18, 7.55, 10.26], [-0.22, 5.48, 10.65], [-8.85, 9.49, 10.64], [0.88, 3.91, 11.85], [-0.37, 1.99, 11.83], [-1.75, 5.83, 12.26], [-9.28, 6.45, 12.56], [-10.25, 10.46, 13.07], [-9.04, 9.09, 13.37], [0.74, 2.07, 13.78], [-10.43, 6.64, 14.09], [0.97, 4.71, 14.59], [-1.54, 5.33, 14.89], [-0.56, 3.23, 15.3], [-9.22, 7.26, 15.35], [0.56, 1.67, 16.44], [1.95, 5.7, 16.49], [-9.45, 9.54, 16.91], [0.41, 4.22, 17.2], [-10.6, 8.23, 17.71], [-9.39, 6.86, 18.01], [-1.95, 5.78, 18.43], [-0.74, 4.41, 18.73], [0.63, 2.48, 19.23], [-9.24, 9.04, 19.53], [-8.28, 6.94, 19.96], [0.49, 5.03, 19.95], [-9.48, 11.32, 21.13], [-10.78, 9.42, 21.16], [-9.81, 7.34, 21.57], [0.06, 2.0, 21.92], [-11.02, 6.1, 22.42], [0.22, 4.68, 22.58], [-9.79, 9.41, 23.22], [-8.48, 8.04, 23.46], [0.12, 0.27, 23.85], [-9.69, 6.74, 24.19], [1.28, 4.73, 24.42], [-0.14, 3.04, 24.71], [1.52, 5.85, 6.95], [-4.89, 4.22, 7.48], [-4.04, 2.19, 7.56], [-1.45, 2.72, 7.88], [-2.56, 6.8, 8.21], [-6.24, 5.49, 8.57], [-3.84, 4.27, 9.24], [-2.64, 2.81, 9.37], [-1.35, 0.99, 9.81], [-1.14, 7.55, 10.26], [-5.24, 5.48, 10.65], [-1.49, 3.54, 10.64], [-4.14, 3.91, 11.85], [-2.7, 7.94, 11.83], [-6.77, 5.83, 12.26], [0.76, 6.45, 12.56], [-2.9, 4.52, 13.07], [-1.69, 3.15, 13.37], [-4.28, 2.07, 13.78], [-0.39, 6.64, 14.09], [-4.05, 4.71, 14.59], [-6.56, 5.33, 14.89], [-5.58, 3.23, 15.3], [-1.86, 1.32, 15.35], [-1.77, 7.61, 16.44], [-3.07, 5.7, 16.49], [-2.1, 3.6, 16.91], [-4.61, 4.22, 17.2], [-3.25, 2.29, 17.71], [0.65, 6.86, 18.01], [-6.97, 5.78, 18.43], [-5.75, 4.41, 18.73], [-4.39, 2.48, 19.23], [-1.89, 3.1, 19.53], [-0.92, 1.0, 19.97], [-4.53, 5.03, 19.96], [-2.13, 5.37, 21.14], [-3.42, 3.47, 21.17], [-2.46, 1.4, 21.59], [-2.28, 7.92, 21.93], [-1.0, 6.1, 22.43], [-4.82, 4.64, 22.59], [-2.46, 3.46, 23.24], [-1.12, 2.11, 23.48], [-2.23, 6.19, 23.87], [0.37, 6.75, 24.23], [-3.77, 4.7, 24.44], [-5.17, 2.97, 24.73], [2.62, 5.92, 50.65], [0.62, 5.04, 50.65], [-9.03, 11.48, 48.57], [-8.36, 9.38, 48.56], [1.98, 4.42, 45.33], [1.31, 6.52, 45.32], [-9.68, 9.98, 43.23], [-7.67, 10.85, 43.22], [2.65, 5.9, 39.98], [0.64, 5.03, 39.97], [-9.01, 11.46, 37.87], [-8.34, 9.36, 37.87], [1.98, 4.42, 34.62], [1.31, 6.52, 34.62], [-9.68, 9.98, 32.52], [-7.67, 10.85, 32.51], [-9.61, 11.77, 29.28], [0.77, 4.91, 29.22], [-8.86, 11.35, 27.22], [-8.13, 9.28, 27.39], [-5.63, 9.88, 50.65], [-7.63, 9.0, 50.65], [-4.9, 9.49, 48.57], [-4.24, 7.4, 48.56], [-6.27, 8.38, 45.33], [-6.94, 10.48, 45.32], [-5.55, 8.0, 43.23], [-3.54, 8.87, 43.22], [-5.6, 9.87, 39.98], [-7.61, 8.99, 39.97], [-4.88, 9.48, 37.87], [-4.21, 7.38, 37.87], [-6.27, 8.38, 34.62], [-6.94, 10.48, 34.62], [-5.55, 8.0, 32.52], [-3.54, 8.87, 32.51], [-5.41, 9.81, 29.22], [-7.43, 8.94, 29.47], [-4.7, 9.44, 27.1], [-4.06, 7.33, 27.17], [-1.5, 7.9, 50.65], [-3.51, 7.02, 50.65], [-0.78, 7.51, 48.57], [-0.11, 5.42, 48.56], [-2.15, 6.4, 45.33], [-2.82, 8.5, 45.32], [-1.43, 6.02, 43.23], [0.58, 6.89, 43.22], [-1.48, 7.89, 39.98], [-3.49, 7.01, 39.97], [-0.76, 7.5, 37.87], [-0.09, 5.4, 37.87], [-2.15, 6.4, 34.62], [-2.82, 8.5, 34.62], [-1.43, 6.02, 32.52], [0.58, 6.89, 32.51], [-1.34, 7.81, 29.26], [-3.37, 6.97, 29.26], [-0.64, 7.46, 27.17], [0.03, 5.35, 27.14], [1.28, 2.95, 50.65], [-0.72, 2.07, 50.65], [-10.37, 8.5, 48.57], [-9.7, 6.41, 48.56], [0.63, 1.45, 45.33], [-0.03, 3.55, 45.32], [-11.02, 7.01, 43.23], [-9.01, 7.88, 43.22], [1.3, 2.93, 39.98], [-0.71, 2.06, 39.97], [-10.35, 8.49, 37.87], [-9.68, 6.39, 37.87], [0.63, 1.45, 34.62], [-0.03, 3.55, 34.62], [-11.02, 7.01, 32.52], [-9.01, 7.88, 32.51], [-10.92, 8.76, 29.22], [-0.58, 1.99, 29.34], [-10.14, 8.43, 27.14], [-9.52, 6.3, 27.15], [-6.97, 6.91, 50.65], [-8.97, 6.03, 50.65], [-6.24, 6.52, 48.57], [-5.58, 4.43, 48.56], [-7.62, 5.41, 45.33], [-8.28, 7.51, 45.32], [-6.89, 5.03, 43.23], [-4.88, 5.9, 43.22], [-6.95, 6.89, 39.98], [-8.96, 6.02, 39.97], [-6.22, 6.51, 37.87], [-5.55, 4.41, 37.87], [-7.62, 5.41, 34.62], [-8.28, 7.51, 34.62], [-6.89, 5.03, 32.52], [-4.88, 5.9, 32.51], [-6.79, 6.83, 29.35], [-8.81, 5.95, 29.26], [-6.12, 6.55, 27.24], [-5.41, 4.46, 27.22], [-2.85, 4.93, 50.65], [-4.85, 4.05, 50.65], [-2.12, 4.54, 48.57], [-1.45, 2.44, 48.56], [-3.49, 3.43, 45.33], [-4.16, 5.53, 45.32], [-2.77, 3.05, 43.23], [-0.76, 3.92, 43.22], [-2.82, 4.91, 39.98], [-4.83, 4.04, 39.97], [-2.1, 4.53, 37.87], [-1.43, 2.43, 37.87], [-3.49, 3.43, 34.62], [-4.16, 5.53, 34.62], [-2.77, 3.05, 32.52], [-0.76, 3.92, 32.51], [-2.67, 4.87, 29.19], [-4.67, 3.98, 29.27], [-1.95, 4.4, 27.11], [-1.28, 2.3, 27.25]], "relaxed_positions_A": [[-3.5, 5.85, 6.95], [-7.23, 10.16, 7.48], [-6.37, 8.13, 7.56], [-3.79, 8.66, 7.88], [-7.58, 6.8, 8.21], [-11.25, 5.49, 8.57], [-8.86, 4.27, 9.24], [-4.97, 8.75, 9.37], [-3.69, 6.93, 9.81], [-6.16, 7.55, 10.26], [-10.26, 5.48, 10.65], [-6.51, 3.54, 10.64], [-6.47, 9.85, 11.85], [-7.72, 7.94, 11.83], [-11.79, 5.83, 12.26], [-4.26, 6.45, 12.56], [-7.92, 4.52, 13.07], [-4.02, 9.09, 13.37], [-6.62, 8.02, 13.78], [-5.41, 6.64, 14.09], [-9.06, 4.71, 14.59], [-8.89, 11.27, 14.89], [-7.92, 9.17, 15.3], [-4.2, 7.26, 15.35], [-6.79, 7.61, 16.44], [-8.09, 5.7, 16.49], [-7.12, 3.6, 16.91], [-6.94, 10.16, 17.2], [-5.58, 8.23, 17.71], [-4.37, 6.86, 18.01], [-11.98, 5.78, 18.43], [-8.09, 10.35, 18.73], [-6.73, 8.42, 19.23], [-4.21, 9.03, 19.53], [-3.25, 6.93, 19.94], [-9.53, 5.03, 19.95], [-7.16, 5.36, 21.11], [-5.75, 9.4, 21.12], [-4.78, 7.33, 21.54], [-7.28, 7.92, 21.88], [-6.0, 6.09, 22.37], [-7.13, 10.59, 22.53], [-4.78, 9.39, 23.19], [-3.45, 8.02, 23.44], [-7.23, 6.19, 23.82], [-4.65, 6.7, 24.16], [-8.76, 4.71, 24.32], [-7.49, 8.96, 24.68], [-8.52, 5.85, 6.95], [0.13, 4.22, 7.48], [0.98, 2.19, 7.56], [-8.81, 8.66, 7.88], [-0.23, 0.86, 8.21], [-1.22, 5.49, 8.57], [1.18, 4.27, 9.24], [-9.99, 8.75, 9.37], [-8.71, 6.93, 9.81], [-11.18, 7.55, 10.26], [-0.22, 5.48, 10.65], [-8.85, 9.49, 10.64], [0.88, 3.91, 11.85], [-0.37, 1.99, 11.83], [-1.75, 5.83, 12.26], [-9.28, 6.45, 12.56], [-10.25, 10.46, 13.07], [-9.04, 9.09, 13.37], [0.74, 2.07, 13.78], [-10.43, 6.64, 14.09], [0.97, 4.71, 14.59], [-1.54, 5.33, 14.89], [-0.56, 3.23, 15.3], [-9.22, 7.26, 15.35], [0.56, 1.67, 16.44], [1.95, 5.7, 16.49], [-9.45, 9.54, 16.91], [0.41, 4.22, 17.2], [-10.6, 8.23, 17.71], [-9.39, 6.86, 18.01], [-1.95, 5.78, 18.43], [-0.74, 4.41, 18.73], [0.63, 2.48, 19.23], [-9.23, 9.03, 19.53], [-8.27, 6.93, 19.94], [0.5, 5.03, 19.95], [-9.49, 11.31, 21.1], [-10.77, 9.41, 21.12], [-9.8, 7.34, 21.53], [0.08, 1.99, 21.88], [-11.01, 6.1, 22.37], [0.23, 4.66, 22.54], [-9.79, 9.4, 23.19], [-8.46, 8.04, 23.42], [0.13, 0.27, 23.81], [-9.67, 6.73, 24.15], [1.28, 4.73, 24.32], [-0.14, 3.05, 24.68], [1.52, 5.85, 6.95], [-4.89, 4.22, 7.48], [-4.04, 2.19, 7.56], [-1.45, 2.72, 7.88], [-2.56, 6.8, 8.21], [-6.24, 5.49, 8.57], [-3.84, 4.27, 9.24], [-2.64, 2.81, 9.37], [-1.35, 0.99, 9.81], [-1.14, 7.55, 10.26], [-5.24, 5.48, 10.65], [-1.49, 3.54, 10.64], [-4.14, 3.91, 11.85], [-2.7, 7.94, 11.83], [-6.77, 5.83, 12.26], [0.76, 6.45, 12.56], [-2.9, 4.52, 13.07], [-1.69, 3.15, 13.37], [-4.28, 2.07, 13.78], [-0.39, 6.64, 14.09], [-4.05, 4.71, 14.59], [-6.56, 5.33, 14.89], [-5.58, 3.23, 15.3], [-1.86, 1.32, 15.35], [-1.77, 7.61, 16.44], [-3.07, 5.7, 16.49], [-2.1, 3.6, 16.91], [-4.61, 4.22, 17.2], [-3.25, 2.29, 17.71], [0.65, 6.86, 18.01], [-6.97, 5.78, 18.43], [-5.75, 4.41, 18.73], [-4.39, 2.48, 19.23], [-1.88, 3.09, 19.53], [-0.92, 0.99, 19.94], [-4.52, 5.03, 19.95], [-2.13, 5.36, 21.11], [-3.42, 3.46, 21.12], [-2.44, 1.4, 21.55], [-2.26, 7.91, 21.89], [-0.99, 6.1, 22.38], [-4.8, 4.63, 22.54], [-2.45, 3.45, 23.19], [-1.1, 2.11, 23.43], [-2.21, 6.19, 23.83], [0.39, 6.74, 24.19], [-3.75, 4.69, 24.33], [-5.16, 2.98, 24.7], [2.58, 5.94, 50.64], [0.58, 5.06, 50.63], [-9.07, 11.49, 48.56], [-8.41, 9.4, 48.55], [1.93, 4.44, 45.31], [1.26, 6.54, 45.3], [-9.72, 10.0, 43.21], [-7.71, 10.87, 43.2], [2.6, 5.92, 39.96], [0.59, 5.05, 39.95], [-9.05, 11.48, 37.86], [-8.38, 9.38, 37.85], [1.93, 4.44, 34.61], [1.26, 6.54, 34.6], [-9.72, 10.0, 32.51], [-7.71, 10.87, 32.5], [-9.61, 11.78, 29.24], [0.76, 4.93, 29.2], [-8.85, 11.35, 27.17], [-8.12, 9.28, 27.33], [-5.67, 9.9, 50.64], [-7.67, 9.02, 50.63], [-4.95, 9.51, 48.56], [-4.28, 7.42, 48.55], [-6.32, 8.4, 45.31], [-6.99, 10.5, 45.3], [-5.6, 8.02, 43.21], [-3.58, 8.89, 43.2], [-5.65, 9.88, 39.96], [-7.66, 9.01, 39.95], [-4.93, 9.5, 37.86], [-4.26, 7.4, 37.85], [-6.32, 8.4, 34.61], [-6.99, 10.5, 34.6], [-5.6, 8.02, 32.51], [-3.58, 8.89, 32.5], [-5.41, 9.82, 29.21], [-7.43, 8.95, 29.43], [-4.71, 9.45, 27.07], [-4.08, 7.33, 27.1], [-1.55, 7.92, 50.64], [-3.55, 7.04, 50.63], [-0.82, 7.53, 48.56], [-0.16, 5.43, 48.55], [-2.19, 6.42, 45.31], [-2.86, 8.52, 45.3], [-1.47, 6.04, 43.21], [0.54, 6.91, 43.2], [-1.52, 7.9, 39.96], [-3.53, 7.03, 39.95], [-0.8, 7.52, 37.86], [-0.13, 5.42, 37.85], [-2.19, 6.42, 34.61], [-2.86, 8.52, 34.6], [-1.47, 6.04, 32.51], [0.54, 6.91, 32.5], [-1.34, 7.81, 29.18], [-3.37, 6.96, 29.22], [-0.63, 7.45, 27.07], [0.05, 5.34, 27.1], [1.24, 2.97, 50.64], [-0.77, 2.09, 50.63], [-10.41, 8.52, 48.56], [-9.75, 6.42, 48.55], [0.59, 1.47, 45.31], [-0.08, 3.56, 45.3], [-11.06, 7.03, 43.21], [-9.05, 7.9, 43.2], [1.26, 2.95, 39.96], [-0.75, 2.08, 39.95], [-10.39, 8.51, 37.86], [-9.72, 6.41, 37.85], [0.59, 1.47, 34.61], [-0.08, 3.56, 34.6], [-11.06, 7.03, 32.51], [-9.05, 7.9, 32.5], [-10.93, 8.77, 29.19], [-0.6, 2.0, 29.29], [-10.13, 8.42, 27.1], [-9.52, 6.29, 27.15], [-7.01, 6.93, 50.64], [-9.02, 6.05, 50.63], [-6.29, 6.54, 48.56], [-5.62, 4.44, 48.55], [-7.66, 5.43, 45.31], [-8.33, 7.53, 45.3], [-6.94, 5.05, 43.21], [-4.93, 5.92, 43.2], [-6.99, 6.91, 39.96], [-9.0, 6.04, 39.95], [-6.27, 6.53, 37.86], [-5.6, 4.43, 37.85], [-7.66, 5.43, 34.61], [-8.33, 7.53, 34.6], [-6.94, 5.05, 32.51], [-4.93, 5.92, 32.5], [-6.79, 6.84, 29.3], [-8.81, 5.96, 29.27], [-6.14, 6.54, 27.16], [-5.41, 4.47, 27.16], [-2.89, 4.95, 50.64], [-4.89, 4.07, 50.63], [-2.16, 4.56, 48.56], [-1.5, 2.46, 48.55], [-3.53, 3.45, 45.31], [-4.2, 5.55, 45.3], [-2.81, 3.07, 43.21], [-0.8, 3.94, 43.2], [-2.86, 4.93, 39.96], [-4.87, 4.06, 39.95], [-2.14, 4.55, 37.86], [-1.47, 2.45, 37.85], [-3.53, 3.45, 34.61], [-4.2, 5.55, 34.6], [-2.81, 3.07, 32.51], [-0.8, 3.94, 32.5], [-2.67, 4.86, 29.15], [-4.67, 3.98, 29.23], [-1.94, 4.4, 27.06], [-1.26, 2.29, 27.17]], "largest_force_eV_per_A": 0.067}, "notes_on_the_results": {"warnings": ["r²SCAN all but closes P's gap, so its edges are less sure."]}, "run_times": ["structure search with the learned potential PET-MAD and D3 (264 atoms): 1,354 s on 16 vCPUs (AMD EPYC).", "r²SCAN+rVV10 potentials and edges of a bulk crystal in our DFT code (12 atoms): 8 s on 16 vCPUs (AMD EPYC).", "HSE06 band edges of a bulk crystal in our DFT code (12 atoms): 42 s on 16 vCPUs (AMD EPYC).", "r²SCAN+rVV10 potentials and edges of a bulk crystal in our DFT code (4 atoms): 6 s on 16 vCPUs (AMD EPYC).", "HSE06 band edges of a bulk crystal in our DFT code (4 atoms): 7 s on 16 vCPUs (AMD EPYC).", "r²SCAN+rVV10 relaxation of a slab in our DFT code, 3 runs (144 to 264 atoms): 1,541 to 6,848 s each on 16 vCPUs (AMD EPYC).", "r²SCAN+rVV10 single point of a slab in our DFT code, 2 runs (144 to 264 atoms): 253 to 2,738 s each on 16 vCPUs (AMD EPYC).", "r²SCAN+rVV10 relaxation of a slab in our DFT code (120 atoms): 109 s on 16 vCPUs (AMD EPYC).", "r²SCAN+rVV10 single point of a slab in our DFT code (120 atoms): 76 s on 16 vCPUs (AMD EPYC)."]}